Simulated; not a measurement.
{"series": "Ordered monolayers: R–SH → RS* + ½ H₂; bare W(110); 4.04 molecules per nm²", "what_changes": "the tail", "about": "These values are gathered from the members' own records, and the series may have further members that aren't given here. A pair of members is compared in the methods that have both. The methods disagree on it if two put it in opposite orders, each by more than any stated margin, and it's otherwise too close to tell if one is within that margin. Signs are counted likewise. A percentage is null where the mean size is within the margin. Agreement between methods doesn't show that they're right.", "quantities": [{"quantity": "the energy of the equation, per molecule, in eV", "methods_and_checks": ["Plane-wave PAW DFT in VASP 6.6.1, at 0 K with no vibrations. rev-vdW-DF2 relaxed the structures, and r²SCAN+rVV10, optB88-vdW and BEEF-vdW are single points on those. These calculations missed our marks against measured monolayers, as their changes of work function are off by 69 to 87%, mostly too negative, and their energies are unchecked. A second, harder search of 55 random layers found a packing over 0.1 eV lower for 3 of them, by up to 0.3 eV (16%). It moved their changes of work function, which depend strongly on the packing, by about 0.14 eV (12%) on average, and by up to 1.6 eV."], "members": [{"member": "R = ethyl", "rev-vdW-DF2": -2.51, "r²SCAN+rVV10": -2.7, "optB88-vdW": -2.47, "BEEF-vdW": -2.17}, {"member": "R = butyl", "rev-vdW-DF2": -2.67, "r²SCAN+rVV10": -2.86, "optB88-vdW": -2.68, "BEEF-vdW": -2.32}, {"member": "R = pentafluorophenyl", "rev-vdW-DF2": -2.58, "r²SCAN+rVV10": -2.88, "optB88-vdW": -2.69, "BEEF-vdW": -2.31}, {"member": "R = phenyl", "note": "This layer is overcrowded: in rev-vdW-DF2 that of 3.54 per nm², at -3.34 eV a molecule, is lower even per area. A ring has leant over, and binds the metal through its own carbons, so its values are unlike an upright layer's, which in BEEF-vdW is often the lower.", "rev-vdW-DF2": -2.78, "r²SCAN+rVV10": -3.0, "optB88-vdW": -2.66, "BEEF-vdW": -2.06}, {"member": "R = benzyl", "note": "This layer is overcrowded: in rev-vdW-DF2 that of 3.54 per nm², at -3.27 eV a molecule, is lower even per area. A ring has leant over, and binds the metal through its own carbons, so its values are unlike an upright layer's, which in BEEF-vdW is often the lower.", "rev-vdW-DF2": -2.85, "r²SCAN+rVV10": -3.03, "optB88-vdW": -2.79, "BEEF-vdW": -2.07}, {"member": "R = octyl", "rev-vdW-DF2": -2.99, "r²SCAN+rVV10": -3.15, "optB88-vdW": -3.15, "BEEF-vdW": -2.58}, {"member": "R = 11-aminoundecyl", "rev-vdW-DF2": -3.36, "r²SCAN+rVV10": -3.57, "optB88-vdW": -3.64, "BEEF-vdW": -2.79}, {"member": "R = 11-hydroxyundecyl", "rev-vdW-DF2": -3.33, "r²SCAN+rVV10": -3.54, "optB88-vdW": -3.63, "BEEF-vdW": -2.79}, {"member": "R = undec-10-enyl", "rev-vdW-DF2": -3.22, "r²SCAN+rVV10": -3.39, "optB88-vdW": -3.47, "BEEF-vdW": -2.77}, {"member": "R = undecyl", "rev-vdW-DF2": -3.21, "r²SCAN+rVV10": -3.39, "optB88-vdW": -3.46, "BEEF-vdW": -2.74}, {"member": "R = 12,12,12-trifluorododecyl", "rev-vdW-DF2": -3.38, "r²SCAN+rVV10": -3.59, "optB88-vdW": -3.7, "BEEF-vdW": -2.95}, {"member": "R = biphenyl-4-yl", "rev-vdW-DF2": -3.07, "r²SCAN+rVV10": -3.29, "optB88-vdW": -3.23, "BEEF-vdW": -2.52}, {"member": "R = dodecyl", "rev-vdW-DF2": -3.34, "r²SCAN+rVV10": -3.54, "optB88-vdW": -3.65, "BEEF-vdW": -2.8}, {"member": "R = octadecyl", "rev-vdW-DF2": -3.84, "r²SCAN+rVV10": -4.03, "optB88-vdW": -4.34, "BEEF-vdW": -3.25}], "agreement": {"margin": 0.1, "all methods": {"on_each_member's_sign": {"agree": 14, "disagree": 0}, "on_each_pair's_order": {"agree": 66, "disagree": 5, "too_close_to_tell": 20}}, "r²SCAN+rVV10 against rev-vdW-DF2": {"on_each_member's_sign": {"agree": 14, "disagree": 0}, "on_each_pair's_order": {"agree": 78, "disagree": 0, "too_close_to_tell": 13}, "mean_difference": -0.202, "mean_absolute_difference_as_percent_of_the_mean_size": 6.6, "mean_absolute_difference_in_changes_between_members_as_percent_of_their_mean_size": 7.9}, "optB88-vdW against rev-vdW-DF2": {"on_each_member's_sign": {"agree": 14, "disagree": 0}, "on_each_pair's_order": {"agree": 77, "disagree": 0, "too_close_to_tell": 14}, "mean_difference": -0.174, "mean_absolute_difference_as_percent_of_the_mean_size": 6.7, "mean_absolute_difference_in_changes_between_members_as_percent_of_their_mean_size": 47.2}, "BEEF-vdW against rev-vdW-DF2": {"on_each_member's_sign": {"agree": 14, "disagree": 0}, "on_each_pair's_order": {"agree": 68, "disagree": 5, "too_close_to_tell": 18}, "mean_difference": 0.501, "mean_absolute_difference_as_percent_of_the_mean_size": 16.3, "mean_absolute_difference_in_changes_between_members_as_percent_of_their_mean_size": 38.1}}}, {"quantity": "the change of work function, in eV", "methods_and_checks": ["Plane-wave PAW DFT in VASP 6.6.1, at 0 K with no vibrations. rev-vdW-DF2 relaxed the structures, and r²SCAN+rVV10, optB88-vdW and BEEF-vdW are single points on those. These calculations missed our marks against measured monolayers, as their changes of work function are off by 69 to 87%, mostly too negative, and their energies are unchecked. A second, harder search of 55 random layers found a packing over 0.1 eV lower for 3 of them, by up to 0.3 eV (16%). It moved their changes of work function, which depend strongly on the packing, by about 0.14 eV (12%) on average, and by up to 1.6 eV."], "members": [{"member": "R = ethyl", "rev-vdW-DF2": -2.08, "r²SCAN+rVV10": -2.22, "optB88-vdW": -2.04, "BEEF-vdW": -1.93}, {"member": "R = butyl", "rev-vdW-DF2": -2.17, "r²SCAN+rVV10": -2.29, "optB88-vdW": -2.13, "BEEF-vdW": -2.06}, {"member": "R = pentafluorophenyl", "rev-vdW-DF2": -0.05, "r²SCAN+rVV10": -0.21, "optB88-vdW": 0.02, "BEEF-vdW": 0.11}, {"member": "R = phenyl", "note": "This layer is overcrowded: in rev-vdW-DF2 that of 3.54 per nm², at -3.34 eV a molecule, is lower even per area. A ring has leant over, and binds the metal through its own carbons, so its values are unlike an upright layer's, which in BEEF-vdW is often the lower.", "rev-vdW-DF2": -1.97, "r²SCAN+rVV10": -2.14, "optB88-vdW": -1.92, "BEEF-vdW": -1.86}, {"member": "R = benzyl", "note": "This layer is overcrowded: in rev-vdW-DF2 that of 3.54 per nm², at -3.27 eV a molecule, is lower even per area. A ring has leant over, and binds the metal through its own carbons, so its values are unlike an upright layer's, which in BEEF-vdW is often the lower.", "rev-vdW-DF2": -1.47, "r²SCAN+rVV10": -1.57, "optB88-vdW": -1.42, "BEEF-vdW": -1.35}, {"member": "R = octyl", "rev-vdW-DF2": -2.04, "r²SCAN+rVV10": -2.17, "optB88-vdW": -2.0, "BEEF-vdW": -1.94}, {"member": "R = 11-aminoundecyl", "rev-vdW-DF2": -2.53, "r²SCAN+rVV10": -2.67, "optB88-vdW": -2.49, "BEEF-vdW": -2.41}, {"member": "R = 11-hydroxyundecyl", "rev-vdW-DF2": -1.7, "r²SCAN+rVV10": -1.83, "optB88-vdW": -1.66, "BEEF-vdW": -1.59}, {"member": "R = undec-10-enyl", "rev-vdW-DF2": -1.76, "r²SCAN+rVV10": -1.87, "optB88-vdW": -1.72, "BEEF-vdW": -1.66}, {"member": "R = undecyl", "rev-vdW-DF2": -2.03, "r²SCAN+rVV10": -2.14, "optB88-vdW": -1.99, "BEEF-vdW": -1.92}, {"member": "R = 12,12,12-trifluorododecyl", "rev-vdW-DF2": -0.98, "r²SCAN+rVV10": -1.1, "optB88-vdW": -0.94, "BEEF-vdW": -0.87}, {"member": "R = biphenyl-4-yl", "rev-vdW-DF2": -1.66, "r²SCAN+rVV10": -1.79, "optB88-vdW": -1.62, "BEEF-vdW": -1.55}, {"member": "R = dodecyl", "rev-vdW-DF2": -2.07, "r²SCAN+rVV10": -2.19, "optB88-vdW": -2.03, "BEEF-vdW": -1.97}, {"member": "R = octadecyl", "rev-vdW-DF2": -2.18, "r²SCAN+rVV10": -2.3, "optB88-vdW": -2.13, "BEEF-vdW": -2.08}], "agreement": {"margin": 0.3, "all methods": {"on_each_member's_sign": {"agree": 13, "disagree": 0, "too_close_to_tell": 1}, "on_each_pair's_order": {"agree": 58, "disagree": 0, "too_close_to_tell": 33}}, "r²SCAN+rVV10 against rev-vdW-DF2": {"on_each_member's_sign": {"agree": 13, "disagree": 0, "too_close_to_tell": 1}, "on_each_pair's_order": {"agree": 60, "disagree": 0, "too_close_to_tell": 31}, "mean_difference": -0.129, "mean_absolute_difference_as_percent_of_the_mean_size": 7.3, "mean_absolute_difference_in_changes_between_members_as_percent_of_their_mean_size": 3.4}, "optB88-vdW against rev-vdW-DF2": {"on_each_member's_sign": {"agree": 13, "disagree": 0, "too_close_to_tell": 1}, "on_each_pair's_order": {"agree": 59, "disagree": 0, "too_close_to_tell": 32}, "mean_difference": 0.0443, "mean_absolute_difference_as_percent_of_the_mean_size": 2.5, "mean_absolute_difference_in_changes_between_members_as_percent_of_their_mean_size": 1.1}, "BEEF-vdW against rev-vdW-DF2": {"on_each_member's_sign": {"agree": 13, "disagree": 0, "too_close_to_tell": 1}, "on_each_pair's_order": {"agree": 59, "disagree": 0, "too_close_to_tell": 32}, "mean_difference": 0.115, "mean_absolute_difference_as_percent_of_the_mean_size": 6.5, "mean_absolute_difference_in_changes_between_members_as_percent_of_their_mean_size": 2.9}}}]}